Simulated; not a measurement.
{"material": "Fm-3m ThN(110) on I-42d AgAlSe₂(101)", "family": "metals on semiconductors and insulators", "design": {"substrate": "AgAlSe2", "film": "ThN", "fit": 1}, "method": "One abrupt interface between two stoichiometric slabs in vacuum, at 0 K, with the film strained to the substrate. Indices are on the axes of each space group's standard setting. Each crystal was relaxed beforehand in r²SCAN+rVV10 in VASP. The learned potential PET-MAD ranked its faces and endings, and with D3 chose the arrangement, and but for magnetic metals and some other magnets set the film's thinning and inner displacements and each slab's far face, which DFT holds as they are. r²SCAN+rVV10 in our DFT code (PAW, 480 eV, dipole correction) relaxed up to 6 Å on each side of the interface, and the same atoms of each slab alone, for up to three pairs of endings. The values are those of the pair with the highest work of separation less the cost of its two cuts, which is the potential's less what the bare slabs gain in DFT. Band edges are those of the unstrained bulk crystals in HSE06, plus any spin–orbit shift from r²SCAN in VASP, lined up by the atoms' potentials in each slab's middle, and followed to the interface along any field there.", "check_against_measurements": {"summary": "The barriers were compared with published measurements on 249 pairs, whatever face was measured and with a pair's two barriers related by its measured gap, and were 0.45 eV off for electrons and 0.53 for holes (root mean square), with the largest misses on wide gaps. Their differences between two substrates under one metal beat predicting none, though for electrons only narrowly without the gaps of over 5 eV, but those between two metals on one substrate didn't: they were 0.44 eV off against 0.38, though 70% of those measured at 0.2 eV or more had the right sign. The works were compared with those of 62 pairs, mostly from liquid drops on ceramics or glass and then raised by 28% (the median by which the solid metals' calculated surface energies exceed their liquids' measured surface tensions), and were 0.76 J/m² too high on average, most of all on nitrides, SiC and diamond, and their differences were worse than predicting none (1.04 against 0.54 J/m²). The dipole is unchecked. Where two metals' barriers were calculated to differ by 0.65 eV or more, the measured difference was typically a third of that, so a ranking of metals is the calculation's, and may not hold in real contacts. The 25 electron barriers that were calculated at 0.6 eV or less, with 1.5 eV or more for holes, were 0.5 eV too low on average. About a fifth of the library was added after this comparison: most of its magnets, ordered alloys and semimetals, every crystal of over 24 atoms, and those with Pr, Nd or a noble gas. Eleven electron barriers with those metals, seven of them Cr's, were then 0.77 eV off, or 0.43 without Cr on BN, which was 2.2 eV too low. Three more were stopped unfinished.", "properties": {"electron barrier": {"bar": "missed, with an error in a change of substrate of 0.63 eV, against a bar of 0.40 and 1.31 for predicting no change", "least_change_taken_as_resolved": "0.65 eV"}, "hole barrier": {"bar": "missed, with an error in a change of substrate of 0.80 eV, against a bar of 0.40 and 1.71 for predicting no change", "least_change_taken_as_resolved": "0.8 eV"}}, "failed": {"a barrier's change between two metals on one substrate": "an error of 0.44 eV, against a bar of 0.40 and 0.38 for predicting no change", "work of separation": "an error in a change of 1.04 J/m², against a bar of 0.45 and 0.54 for predicting no change"}}, "known_limit": "Against measurements of liquid metals on crystals with a gap, this method's works of separation did worse than predicting no change. They are those of ideal, clean faces, and can be many times the measured ones, above all on diamond, SiC and nitrides. Our DFT code often warns that a k-mesh, which is shifted off Γ, lacks the crystal's symmetry. For 107 bulk crystals with that warning, the HSE06 gaps were within 0.1 eV of VASP's. Its effect on the slabs is untested.", "warnings": ["Nothing tests how far the two crystals would react in time, or whether this interface could be grown. Other faces, endings or oxygen contents can give very different values."], "caution": "Some of these results are doubtful; see the notes after them.", "substrate": {"formula": "AgAlSe2", "space_group": "I-42d", "lattice_lengths_A": [5.976, 5.976, 10.875], "face": "(101)", "cells_in_the_ending": 1, "outer_planes_before_relaxing": "Ag, Se at 0.7 Å, Ag at 1.3 Å, Se at 2.2 Å", "on_the_relaxed_bare_face": "each element's outermost atom lies at a depth of 0.0 Å for Se, 0.6 Å for Ag and 2.1 Å for Al", "hse06_gap_eV": 2.31, "r2scan_rvv10_gap_without_spin_orbit_coupling_eV": 1.78, "spin_orbit_coupling_included": true, "bare_ionisation_energy_eV": 6.16, "bare_electron_affinity_eV": 3.85}, "film": {"formula": "ThN", "space_group": "Fm-3m", "lattice_lengths_A": [5.16, 5.16, 5.16], "face": "(110)", "cells_in_the_ending": 1, "outer_planes_before_relaxing": "ThN, ThN at 1.8 Å", "on_the_relaxed_bare_face": "each element's outermost atom lies at a depth of 0.0 Å for Th and 0.3 Å for N", "note": "The lattice lengths are the unstrained crystal's, and the bare levels the strained film's.", "bare_work_function_eV": 3.06}, "fit": "6 cells of ThN(110) on 3 of AgAlSe₂(101), with [1-10] along [1-3-1], in 111.2 Å² and 180 atoms; the film is strained by +0.3% and −1.8% in the plane and +0.8% along its normal", "values": {"electron_barrier_eV": 0.56, "hole_barrier_eV": 1.75, "work_of_separation_J_per_m2": 1.54, "shortest_distance_across_A": 2.25, "interface_dipole_eV": -1.35}, "standard_errors": {}, "definitions": {"electron_barrier_eV": "The substrate's conduction edge less the Fermi level.", "hole_barrier_eV": "The Fermi level less the substrate's valence edge.", "work_of_separation_J_per_m2": "The energy to part the interface into two relaxed slabs, with the film still strained.", "shortest_distance_across_A": "The shortest distance between an atom of the substrate and one of the film.", "interface_dipole_eV": "How far joining raises the film's levels against the substrate's, from where a common vacuum level puts them."}, "search": ["the learned potential PET-MAD, with D3's dispersion, relaxed 32 placings of 2 pairs of endings, and has a work of separation of 1.46 J/m² for this one", "AgAlSe₂ ends, before relaxing and in one cell of its face, in Ag, Se at 0.7 Å, Ag at 1.3 Å, Se at 2.2 Å", "ThN ends, before relaxing and in one cell of its face, in ThN, ThN at 1.8 Å"], "other_endings": ["in the same DFT with AgAlSe₂ ending in Se, Al at 0.5 Å, Se at 1.1 Å, Al at 1.8 Å, which ranks 0.05 J/m² behind: electron barrier 0.53 eV, hole barrier 1.78 eV, dipole −1.55 eV and work of separation 1.49 J/m², with a bare ionisation energy of 6.39 eV for AgAlSe₂ and Th–Se nearest across (its joined cell's furthest atom, of Al, moved 1.04 Å)"], "bonding": "shortest distance across 2.25 Å (N–Ag, the film's atom first); contacts within 1.17 times their covalent radii and 0.7 Å of both atoms' shortest: N–Ag 2.7 per nm² at 2.25–2.37 Å, Th–Se 5.4 per nm² at 2.86–3.53 Å, Th–Ag 3.6 per nm² at 3.07–3.32 Å", "structure": {"cell_A": [[8.964, 6.205, 0.0], [-8.964, 6.205, 0.0], [0.0, 0.0, 46.08]], "symbols": "Se Al Se Al Se Ag Se Ag Se Al Se Al Se Ag Se Ag Se Al Se Al Se Ag Se Ag Se Al Se Al Se Ag Se Ag Se Al Se Al Se Ag Se Ag Se Al Se Al Se Ag Se Ag Se Al Se Al Se Ag Se Ag Se Al Se Al Se Ag Se Ag Se Al Se Al Se Ag Se Ag Se Al Se Al Se Ag Se Ag Se Al Se Al Se Ag Se Ag Se Al Se Al Se Ag Se Ag Th N Th N Th N Th N Th N Th N Th N Th N Th N Th N Th N Th N Th N Th N Th N Th N Th N Th N Th N Th N Th N Th N Th N Th N Th N Th N Th N Th N Th N Th N Th N Th N Th N Th N Th N Th N Th N Th N Th N Th N Th N Th N", "substrate_atoms": 96, "positions_from_the_learned_potential_A": [[-1.41, 6.73, 6.86], [-0.37, 8.46, 7.97], [-4.32, 4.37, 7.69], [0.03, 12.35, 8.52], [1.64, 8.09, 9.11], [3.16, 10.18, 9.82], [-7.7, 5.69, 10.54], [0.01, 7.61, 11.13], [-4.48, 3.41, 12.03], [0.0, 11.42, 12.5], [1.71, 7.12, 13.15], [2.99, 9.04, 13.81], [1.49, 10.84, 14.27], [0.0, 6.65, 15.12], [-1.71, 8.56, 15.77], [-0.0, 10.47, 16.42], [1.49, 6.29, 17.27], [2.99, 8.09, 17.73], [1.71, 10.0, 18.39], [-5.98, 5.71, 19.04], [-1.49, 7.52, 19.51], [-0.0, 9.53, 20.35], [-4.7, 5.24, 21.01], [2.85, 7.24, 21.54], [1.57, 9.32, 22.45], [-5.88, 4.85, 23.08], [-1.18, 6.87, 23.34], [0.11, 8.7, 24.19], [-4.49, 4.28, 25.01], [-2.26, 6.57, 25.68], [1.45, 8.31, 26.12], [-6.77, 7.02, 27.05], [-7.38, 6.73, 6.86], [2.62, 2.25, 7.97], [-1.33, 10.57, 7.69], [3.02, 6.14, 8.52], [-4.34, 8.09, 9.11], [-2.82, 10.18, 9.82], [4.26, 5.69, 10.54], [-5.96, 7.61, 11.13], [-1.49, 9.61, 12.03], [2.99, 5.21, 12.5], [-4.26, 7.12, 13.15], [-2.99, 9.04, 13.81], [4.48, 4.64, 14.27], [-5.98, 6.65, 15.12], [1.28, 2.36, 15.77], [2.99, 4.27, 16.42], [-4.48, 6.29, 17.27], [-2.99, 8.09, 17.73], [4.7, 3.8, 18.39], [5.98, 5.71, 19.04], [1.49, 1.31, 19.51], [2.99, 3.33, 20.35], [7.25, 5.24, 21.01], [-3.13, 7.25, 21.56], [-4.51, 9.28, 22.46], [5.96, 4.86, 22.96], [-7.34, 6.71, 23.55], [2.94, 2.42, 24.15], [-1.53, 10.38, 24.76], [-0.02, 0.04, 25.52], [-4.67, 7.83, 25.91], [-3.33, 9.96, 26.75], [4.57, 6.73, 6.86], [5.6, 8.46, 7.97], [1.66, 4.37, 7.69], [-2.96, 6.14, 8.52], [-1.35, 1.89, 9.11], [0.17, 3.98, 9.82], [-1.72, 5.69, 10.54], [5.99, 7.61, 11.13], [1.49, 3.41, 12.03], [-2.99, 5.21, 12.5], [-1.28, 0.92, 13.15], [-0.0, 2.83, 13.81], [-1.49, 4.64, 14.27], [5.98, 6.65, 15.12], [4.26, 8.56, 15.77], [-2.99, 4.27, 16.42], [7.47, 6.29, 17.27], [0.0, 1.89, 17.73], [-1.28, 3.8, 18.39], [-0.0, 5.71, 19.04], [4.48, 7.52, 19.51], [-2.99, 3.33, 20.35], [1.28, 5.24, 21.01], [-0.12, 1.04, 21.59], [-1.53, 3.06, 22.57], [0.02, 4.84, 23.0], [4.57, 6.75, 23.5], [-3.14, 2.46, 24.23], [1.44, 4.19, 24.9], [3.75, 5.6, 25.76], [-2.08, 1.55, 26.16], [-0.42, 5.09, 26.94], [2.57, 10.12, 39.22], [4.07, 8.05, 38.96], [2.57, 7.01, 37.5], [1.08, 9.09, 37.62], [2.57, 10.12, 35.63], [4.06, 8.06, 35.61], [2.57, 7.02, 33.86], [1.07, 9.09, 33.86], [2.56, 10.13, 32.07], [4.03, 8.04, 32.1], [2.52, 7.02, 30.26], [1.12, 9.07, 29.79], [2.66, 10.03, 28.25], [4.03, 8.11, 28.8], [5.56, 5.98, 39.22], [-1.91, 10.12, 38.96], [-3.4, 9.08, 37.5], [4.07, 4.95, 37.62], [5.55, 5.98, 35.63], [-1.91, 10.13, 35.61], [-3.41, 9.09, 33.86], [4.06, 4.95, 33.86], [5.57, 5.98, 32.05], [-1.87, 10.15, 32.01], [-3.4, 9.14, 30.19], [4.03, 4.97, 30.05], [5.39, 6.31, 28.39], [-1.78, 9.86, 28.65], [-0.41, 8.05, 39.22], [1.08, 5.98, 38.96], [-0.42, 4.95, 37.5], [-1.91, 7.02, 37.62], [-0.42, 8.05, 35.63], [1.08, 5.99, 35.61], [-0.42, 4.95, 33.86], [-1.92, 7.02, 33.86], [-0.45, 8.06, 32.07], [1.08, 6.0, 32.1], [-0.39, 4.95, 30.3], [-1.91, 6.98, 30.1], [-0.52, 7.98, 28.29], [1.2, 5.8, 28.79], [2.57, 3.91, 39.22], [-4.9, 8.05, 38.96], [-6.39, 7.01, 37.5], [1.08, 2.88, 37.62], [2.57, 3.92, 35.63], [-4.9, 8.06, 35.61], [-6.4, 7.02, 33.86], [1.07, 2.89, 33.86], [2.58, 3.9, 32.04], [-4.9, 8.07, 32.09], [-6.39, 6.99, 30.24], [1.11, 2.88, 30.17], [2.53, 4.02, 28.25], [-4.69, 7.77, 28.97], [-3.4, 5.98, 39.22], [-1.91, 3.92, 38.96], [-3.4, 2.88, 37.5], [-4.9, 4.95, 37.62], [-3.41, 5.98, 35.63], [-1.91, 3.92, 35.61], [-3.41, 2.89, 33.86], [-4.9, 4.95, 33.86], [-3.42, 6.0, 32.09], [-1.9, 3.94, 32.12], [-3.42, 2.89, 30.35], [-4.93, 4.87, 30.07], [-3.37, 5.96, 28.46], [-1.91, 3.88, 28.92], [-0.41, 1.84, 39.22], [-7.89, 5.98, 38.96], [-0.42, 11.15, 37.5], [7.06, 7.02, 37.62], [-0.42, 1.85, 35.63], [-7.89, 5.99, 35.61], [-0.42, 11.16, 33.86], [7.05, 7.02, 33.86], [-0.4, 1.82, 32.08], [-7.92, 5.96, 32.03], [-0.39, 11.13, 30.05], [7.14, 7.04, 30.09], [-0.48, 2.07, 28.46], [-7.68, 5.75, 28.64]], "relaxed_positions_A": [[-1.41, 6.73, 6.86], [-0.37, 8.46, 7.97], [-4.32, 4.37, 7.69], [0.03, 12.35, 8.52], [1.64, 8.09, 9.11], [3.16, 10.18, 9.82], [-7.7, 5.69, 10.54], [0.01, 7.61, 11.13], [-4.48, 3.41, 12.03], [0.0, 11.42, 12.5], [1.71, 7.12, 13.15], [2.99, 9.04, 13.81], [1.49, 10.84, 14.27], [0.0, 6.65, 15.12], [-1.71, 8.56, 15.77], [0.0, 10.47, 16.42], [1.49, 6.29, 17.27], [2.99, 8.09, 17.73], [1.71, 10.0, 18.39], [-5.98, 5.71, 19.04], [-1.49, 7.52, 19.51], [0.0, 9.53, 20.35], [-4.7, 5.24, 21.01], [2.86, 7.23, 21.57], [1.58, 9.33, 22.44], [-5.87, 4.85, 23.09], [-1.16, 6.88, 23.3], [0.14, 8.7, 24.2], [-4.47, 4.31, 24.99], [-2.1, 6.82, 25.73], [1.46, 8.27, 26.11], [-6.92, 7.08, 27.09], [-7.38, 6.73, 6.86], [2.62, 2.25, 7.97], [-1.33, 10.57, 7.69], [3.02, 6.14, 8.52], [-4.34, 8.09, 9.11], [-2.82, 10.18, 9.82], [4.26, 5.69, 10.54], [-5.96, 7.61, 11.13], [-1.49, 9.61, 12.03], [2.99, 5.21, 12.5], [-4.26, 7.12, 13.15], [-2.99, 9.04, 13.81], [4.48, 4.64, 14.27], [-5.98, 6.65, 15.12], [1.28, 2.36, 15.77], [2.99, 4.27, 16.42], [-4.48, 6.29, 17.27], [-2.99, 8.09, 17.73], [4.7, 3.8, 18.39], [5.98, 5.71, 19.04], [1.49, 1.31, 19.51], [2.99, 3.33, 20.35], [7.25, 5.24, 21.01], [-3.17, 7.28, 21.57], [-4.54, 9.3, 22.5], [5.97, 4.85, 22.99], [-7.29, 6.74, 23.5], [2.93, 2.43, 24.24], [-1.5, 10.37, 24.76], [-0.08, 0.14, 25.36], [-4.68, 7.73, 25.92], [-3.29, 9.82, 26.79], [4.57, 6.73, 6.86], [5.6, 8.46, 7.97], [1.66, 4.37, 7.69], [-2.96, 6.14, 8.52], [-1.35, 1.89, 9.11], [0.17, 3.98, 9.82], [-1.72, 5.69, 10.54], [5.99, 7.61, 11.13], [1.49, 3.41, 12.03], [-2.99, 5.21, 12.5], [-1.28, 0.92, 13.15], [0.0, 2.83, 13.81], [-1.49, 4.64, 14.27], [5.98, 6.65, 15.12], [4.26, 8.56, 15.77], [-2.99, 4.27, 16.42], [7.47, 6.29, 17.27], [0.0, 1.89, 17.73], [-1.28, 3.8, 18.39], [0.0, 5.71, 19.04], [4.48, 7.52, 19.51], [-2.99, 3.33, 20.35], [1.28, 5.24, 21.01], [-0.13, 1.05, 21.6], [-1.54, 3.06, 22.57], [0.01, 4.84, 23.03], [4.58, 6.73, 23.52], [-3.16, 2.46, 24.25], [1.41, 4.23, 24.95], [3.88, 5.47, 25.78], [-2.1, 1.55, 26.17], [-0.32, 5.3, 26.99], [2.55, 10.16, 39.31], [4.04, 8.1, 39.06], [2.54, 7.06, 37.59], [1.05, 9.13, 37.71], [2.54, 10.16, 35.73], [4.04, 8.1, 35.71], [2.54, 7.07, 33.95], [1.05, 9.14, 33.95], [2.54, 10.15, 32.12], [4.01, 8.08, 32.11], [2.5, 7.04, 30.29], [1.08, 9.1, 29.99], [2.61, 10.03, 28.26], [4.05, 8.07, 28.81], [5.53, 6.02, 39.31], [-1.94, 10.17, 39.06], [-3.43, 9.13, 37.59], [4.04, 5.0, 37.71], [5.53, 6.03, 35.73], [-1.94, 10.17, 35.71], [-3.44, 9.14, 33.95], [4.03, 5.0, 33.95], [5.55, 6.03, 32.13], [-1.9, 10.19, 32.08], [-3.43, 9.18, 30.3], [3.99, 4.99, 30.05], [5.43, 6.25, 28.4], [-1.86, 10.04, 28.66], [-0.44, 8.09, 39.31], [1.05, 6.03, 39.06], [-0.44, 4.99, 37.59], [-1.93, 7.06, 37.71], [-0.45, 8.1, 35.73], [1.05, 6.03, 35.71], [-0.45, 5.0, 33.95], [-1.94, 7.07, 33.95], [-0.45, 8.11, 32.12], [1.06, 6.03, 32.13], [-0.44, 5.05, 30.33], [-1.98, 7.07, 30.05], [-0.54, 8.2, 28.31], [1.22, 5.73, 28.74], [2.55, 3.96, 39.31], [-4.92, 8.1, 39.06], [-6.42, 7.06, 37.59], [1.05, 2.93, 37.71], [2.54, 3.96, 35.73], [-4.93, 8.1, 35.71], [-6.42, 7.07, 33.95], [1.05, 2.93, 33.95], [2.54, 3.95, 32.13], [-4.95, 8.11, 32.13], [-6.44, 7.02, 30.28], [1.04, 2.95, 30.2], [2.57, 3.96, 28.27], [-4.76, 7.87, 29.0], [-3.43, 6.02, 39.31], [-1.94, 3.96, 39.06], [-3.43, 2.92, 37.59], [-4.92, 5.0, 37.71], [-3.44, 6.03, 35.73], [-1.94, 3.97, 35.71], [-3.44, 2.93, 33.95], [-4.93, 5.0, 33.95], [-3.43, 6.04, 32.15], [-1.92, 3.99, 32.14], [-3.45, 2.97, 30.38], [-4.91, 4.96, 30.07], [-3.47, 6.06, 28.37], [-1.92, 3.96, 28.85], [-0.44, 1.89, 39.31], [-7.91, 6.03, 39.06], [-0.44, 11.19, 37.59], [7.03, 7.06, 37.71], [-0.45, 1.89, 35.73], [-7.92, 6.03, 35.71], [-0.45, 11.2, 33.95], [7.02, 7.07, 33.95], [-0.44, 1.88, 32.14], [-7.93, 6.0, 32.1], [-0.42, 11.22, 30.19], [7.08, 7.1, 30.13], [-0.53, 2.11, 28.49], [-7.69, 5.67, 28.66]], "largest_force_eV_per_A": 0.094}, "notes_on_the_results": {"warnings": ["The joined cell has rearranged, moving an atom of Ag in AgAlSe₂ by 3.4 Å, and another search could end elsewhere.", "The crystals have begun to react or mix, and the values include that. These atoms have lost at least half of their shortest bonds to their own crystal, and are bonded to the other: 2 Se of AgAlSe₂ (from Ag to Th) and 2 Ag of AgAlSe₂ (from Se to N).", "Relaxation hadn't settled in the joined cell (0.09 eV/Å)."]}, "run_times": ["structure search with the learned potential PET-MAD and D3 (180 atoms): 293 s on 16 vCPUs (Intel Xeon).", "r²SCAN+rVV10 potentials and edges of a bulk crystal in our DFT code (8 atoms): 6 s on 16 vCPUs (AMD EPYC).", "HSE06 band edges of a bulk crystal in our DFT code (8 atoms): 9 s on 16 vCPUs (AMD EPYC).", "r²SCAN+rVV10 relaxation of a slab in our DFT code, 6 runs (84 to 180 atoms): 733 to 5,588 s each on 16 vCPUs (AMD EPYC, Intel Xeon).", "r²SCAN+rVV10 single point of a slab in our DFT code, 2 runs (180 atoms): 2,992 to 3,031 s each on 60 vCPUs (Intel Xeon).", "r²SCAN+rVV10 relaxation of a slab in our DFT code, 2 runs (96 atoms): 56 to 201 s each on 16 vCPUs (Intel Xeon).", "r²SCAN+rVV10 single point of a slab in our DFT code, 2 runs (96 atoms): 177 to 425 s each on 16 vCPUs (Intel Xeon).", "r²SCAN+rVV10 single point of a slab in our DFT code (84 atoms): 785 s on 16 vCPUs (Intel Xeon)."]}